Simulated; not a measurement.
{"material": "P-4m2 Ga₂AsP(112) [zincblende (110)] on F-43m SiC(110)", "family": "junctions of semiconductors and insulators", "design": {"substrate": "SiC", "film": "Ga2AsP", "fit": 1}, "method": "One abrupt interface between two stoichiometric slabs in vacuum, at 0 K, with the film strained to the substrate. Indices are on the axes of each space group's standard setting. Each crystal was relaxed beforehand in r²SCAN+rVV10 in VASP. The learned potential PET-MAD ranked its faces and endings, and with D3 chose the arrangement, and but for magnetic metals and some other magnets set the film's thinning and inner displacements and each slab's far face, which DFT holds as they are. r²SCAN+rVV10 in our DFT code (PAW, 480 eV, dipole correction) relaxed up to 6 Å on each side of the interface, and the same atoms of each slab alone, for up to three pairs of endings. The values are those of the pair with the highest work of separation less the cost of its two cuts, which is the potential's less what the bare slabs gain in DFT. Band edges are those of the unstrained bulk crystals in HSE06, plus any spin–orbit shift from r²SCAN in VASP, lined up by the atoms' potentials in each slab's middle, and followed to the interface along any field there.", "check_against_measurements": {"summary": "The valence offsets were compared with published measurements on 103 pairs, whatever face was measured, and the conduction offsets on 40, many of them derived from measured gaps. They were 0.91 and 0.93 eV off (root mean square). Half of the valence offsets were within 0.38 eV, but 19 missed by over 1 eV, and the worst by 3.9 eV. Sorted afterwards, those with a face that is said to be made neutral by a partly filled plane, or with a warning of a field, did no better than predicting no change, and those with a gap of over 6 eV were about 1.2 eV off. The work and the dipole are unchecked. About a fifth of the library was added after this comparison: most of its magnets, ordered alloys and semimetals, every crystal of over 24 atoms, and those with Pr, Nd or a noble gas.", "properties": {"valence offset": {"bar": "missed, with a mean error in a change of 0.92 eV, against a bar of 0.35 and 1.76 for predicting no change", "least_change_taken_as_resolved": "0.95 eV"}, "conduction offset": {"bar": "missed, with a mean error in a change of 0.70 eV, against a bar of 0.35 and 1.42 for predicting no change", "least_change_taken_as_resolved": "0.95 eV"}}}, "known_limit": "Our DFT code often warns that a k-mesh, which is shifted off Γ, lacks the crystal's symmetry. For 107 bulk crystals with that warning, the HSE06 gaps were within 0.1 eV of VASP's. Its effect on the slabs is untested.", "warnings": ["Ga₂AsP is a small ordered cell, which stands for a crystal whose mixed atoms are usually disordered. Its gap and band edges may differ from a random one's by a few tenths of an eV.", "Nothing tests how far the two crystals would react in time, or whether this interface could be grown. Other faces, endings or oxygen contents can give very different values."], "caution": "Some of these results are doubtful; see the notes after them.", "substrate": {"formula": "SiC", "space_group": "F-43m", "lattice_lengths_A": [4.35, 4.35, 4.35], "face": "(110)", "cells_in_the_ending": 1, "outer_planes_before_relaxing": "SiC, SiC at 1.5 Å", "on_the_relaxed_bare_face": "each element's outermost atom lies at a depth of 0.0 Å for C and 0.2 Å for Si", "hse06_gap_eV": 2.22, "r2scan_rvv10_gap_without_spin_orbit_coupling_eV": 1.68, "spin_orbit_coupling_included": false, "bare_ionisation_energy_eV": 6.72, "bare_electron_affinity_eV": 4.49}, "film": {"formula": "Ga2AsP", "space_group": "P-4m2", "lattice_lengths_A": [3.912, 3.912, 5.561], "face": "(112)", "cells_in_the_ending": 1, "outer_planes_before_relaxing": "Ga₂AsP, Ga₂AsP at 2.0 Å", "on_the_relaxed_bare_face": "each element's outermost atom lies at a depth of 0.0 Å for As, 0.1 Å for P and 0.7 Å for Ga", "note": "The lattice lengths are the unstrained crystal's, and the bare levels the strained film's.", "hse06_gap_eV": 1.76, "r2scan_rvv10_gap_without_spin_orbit_coupling_eV": 1.45, "spin_orbit_coupling_included": true, "bare_ionisation_energy_eV": 5.29, "bare_electron_affinity_eV": 3.53}, "fit": "1 cell of Ga₂AsP(112) on 3 of SiC(110), with [1-10] along [1-1-2], in 40.1 Å² and 120 atoms; the film is strained by −3.7% and −4.0% in the plane and +2.5% along its normal", "values": {"valence_offset_eV": 0.99, "conduction_offset_eV": 0.53, "work_of_separation_J_per_m2": 2.34, "shortest_distance_across_A": 1.98, "interface_dipole_eV": -0.44, "alignment": "staggered (type II), with the lower conduction edge in SiC and the higher valence edge in Ga₂AsP"}, "standard_errors": {}, "definitions": {"valence_offset_eV": "The film's valence edge less the substrate's.", "conduction_offset_eV": "The film's conduction edge less the substrate's.", "work_of_separation_J_per_m2": "The energy to part the interface into two relaxed slabs, with the film still strained.", "shortest_distance_across_A": "The shortest distance between an atom of the substrate and one of the film.", "interface_dipole_eV": "How far joining raises the film's levels against the substrate's, from where a common vacuum level puts them."}, "search": ["the learned potential PET-MAD, with D3's dispersion, relaxed 32 placings, and has a work of separation of 2.23 J/m² for this one", "SiC ends, before relaxing and in one cell of its face, in SiC, SiC at 1.5 Å", "Ga₂AsP ends, before relaxing and in one cell of its face, in Ga₂AsP, Ga₂AsP at 2.0 Å", "Ga₂AsP's indices are on its ordered cell's axes, and its (112) is the (110) face of its parent zincblende"], "other_endings": [], "bonding": "shortest distance across 1.98 Å (Ga–C, the film's atom first); contacts within 1.17 times their covalent radii and 0.7 Å of both atoms' shortest: Ga–C 5.0 per nm² at 1.98–2.17 Å, As–C 2.5 per nm² at 2.03 Å, P–Si 2.5 per nm² at 2.22 Å, Ga–Si 2.5 per nm² at 2.45 Å, As–Si 2.5 per nm² at 2.60 Å", "structure": {"cell_A": [[3.076, 4.35, 0.0], [-6.152, 4.35, 0.0], [0.0, 0.0, 56.0]], "symbols": "Si C Si C Si C Si C Si C Si C Si C Si C Si C Si C Si C Si C Si C Si C Si C Si C Si C Si C Si C Si C Si C Si C Si C Si C Si C Si C Si C Si C Si C Si C Si C Si C Si C Si C Si C Si C Ga As P Ga Ga As P Ga Ga As P Ga Ga As P Ga Ga As P Ga Ga As P Ga Ga As P Ga Ga As P Ga Ga As P Ga Ga As P Ga Ga As P Ga Ga As P Ga", "substrate_atoms": 72, "positions_from_the_learned_potential_A": [[-1.54, 6.3, 7.73], [-3.08, 5.48, 7.49], [-3.08, 4.35, 8.96], [-4.62, 3.29, 9.0], [-1.54, 6.52, 10.57], [-3.08, 5.43, 10.54], [-3.08, 4.35, 12.08], [-4.62, 3.27, 12.09], [-1.54, 6.53, 13.62], [-3.08, 5.44, 13.62], [-3.08, 4.35, 15.16], [-1.54, 7.61, 15.16], [-1.54, 6.53, 16.7], [-3.08, 5.44, 16.7], [-3.08, 4.35, 18.24], [-1.54, 7.61, 18.24], [-1.54, 6.52, 19.77], [-3.08, 5.43, 19.78], [-3.09, 4.34, 21.32], [-1.55, 7.6, 21.31], [-1.57, 6.52, 22.86], [-3.08, 5.4, 22.91], [-3.11, 4.2, 24.41], [-1.58, 7.55, 24.43], [-4.62, 6.3, 7.73], [-0.0, 1.13, 7.49], [-0.0, 0.0, 8.96], [1.54, 3.29, 9.0], [-4.62, 6.52, 10.57], [-0.0, 1.08, 10.54], [-0.0, 0.0, 12.08], [1.54, 3.27, 12.09], [-4.61, 6.53, 13.62], [0.0, 1.09, 13.62], [-6.15, 4.35, 15.16], [1.54, 3.26, 15.16], [1.54, 2.18, 16.7], [0.0, 1.09, 16.7], [-6.15, 4.35, 18.24], [1.54, 3.26, 18.24], [-4.61, 6.53, 19.77], [0.0, 1.09, 19.76], [-6.14, 4.35, 21.29], [1.55, 3.27, 21.31], [-4.6, 6.55, 22.87], [0.04, 1.11, 22.82], [-0.01, 0.01, 24.33], [1.53, 3.4, 24.32], [-1.54, 1.95, 7.73], [-0.0, 5.48, 7.49], [-0.0, 4.35, 8.96], [-1.54, 3.29, 9.0], [-1.54, 2.17, 10.57], [-0.0, 5.43, 10.54], [-0.0, 4.35, 12.08], [-1.54, 3.27, 12.09], [-1.54, 2.18, 13.62], [0.0, 5.44, 13.62], [0.0, 4.35, 15.16], [-1.54, 3.26, 15.16], [-1.54, 2.18, 16.7], [0.0, 5.44, 16.7], [0.0, 4.35, 18.24], [-1.54, 3.26, 18.24], [-1.54, 2.18, 19.76], [0.0, 5.44, 19.76], [0.0, 4.35, 21.29], [-1.54, 3.27, 21.29], [-1.53, 2.16, 22.8], [-0.01, 5.47, 22.79], [-0.04, 4.42, 24.33], [-1.48, 3.2, 24.35], [-4.67, 3.77, 47.8], [-0.68, 6.05, 48.51], [2.36, 3.95, 48.39], [-1.51, 1.65, 47.76], [1.72, 3.05, 46.3], [-3.65, 5.16, 46.16], [-0.59, 3.0, 46.13], [-1.27, 5.21, 46.25], [-1.35, 1.94, 44.18], [2.48, 4.04, 44.19], [-0.59, 6.25, 44.21], [-4.37, 4.1, 44.12], [-1.33, 5.23, 42.22], [-0.59, 2.99, 42.17], [-3.64, 5.18, 42.17], [1.78, 3.02, 42.12], [-4.39, 4.14, 40.21], [-0.58, 6.24, 40.16], [2.52, 4.09, 40.16], [-1.29, 1.93, 40.12], [1.77, 3.05, 38.2], [-3.65, 5.15, 38.15], [-0.55, 2.99, 38.16], [-1.28, 5.19, 38.11], [-1.3, 1.96, 36.19], [2.51, 4.06, 36.14], [-0.54, 6.25, 36.15], [-4.35, 4.09, 36.1], [-1.29, 5.21, 34.18], [-0.56, 2.96, 34.13], [-3.61, 5.16, 34.14], [1.81, 3.0, 34.09], [-4.36, 4.12, 32.17], [-0.55, 6.22, 32.12], [2.55, 4.07, 32.13], [-1.26, 1.91, 32.08], [1.82, 3.07, 30.15], [-3.66, 5.16, 30.15], [-0.49, 2.98, 30.11], [-1.3, 5.15, 30.08], [-1.33, 1.86, 28.24], [2.51, 3.96, 28.02], [-0.5, 6.24, 28.17], [-4.3, 4.04, 28.13], [-1.06, 6.01, 25.87], [-0.83, 1.94, 25.81], [-3.22, 5.2, 26.38], [1.51, 2.63, 26.14]], "relaxed_positions_A": [[-1.54, 6.3, 7.73], [-3.08, 5.48, 7.49], [-3.08, 4.35, 8.96], [-4.62, 3.29, 9.0], [-1.54, 6.52, 10.57], [-3.08, 5.43, 10.54], [-3.08, 4.35, 12.08], [-4.62, 3.27, 12.09], [-1.54, 6.53, 13.62], [-3.08, 5.44, 13.62], [-3.08, 4.35, 15.16], [-1.54, 7.61, 15.16], [-1.54, 6.53, 16.7], [-3.08, 5.44, 16.7], [-3.08, 4.35, 18.24], [-1.54, 7.61, 18.24], [-1.54, 6.52, 19.78], [-3.08, 5.43, 19.79], [-3.08, 4.34, 21.33], [-1.55, 7.6, 21.32], [-1.57, 6.51, 22.87], [-3.08, 5.4, 22.92], [-3.1, 4.2, 24.42], [-1.58, 7.55, 24.45], [-4.62, 6.3, 7.73], [-0.0, 1.13, 7.49], [-0.0, 0.0, 8.96], [1.54, 3.29, 9.0], [-4.62, 6.52, 10.57], [-0.0, 1.08, 10.54], [-0.0, 0.0, 12.08], [1.54, 3.27, 12.09], [-4.61, 6.53, 13.62], [0.0, 1.09, 13.62], [-6.15, 4.35, 15.16], [1.54, 3.26, 15.16], [1.54, 2.18, 16.7], [0.0, 1.09, 16.7], [-6.15, 4.35, 18.24], [1.54, 3.26, 18.24], [-4.61, 6.53, 19.78], [0.0, 1.09, 19.77], [-6.14, 4.35, 21.3], [1.55, 3.27, 21.32], [-4.6, 6.55, 22.88], [0.04, 1.1, 22.83], [-0.01, 0.0, 24.34], [1.53, 3.4, 24.34], [-1.54, 1.95, 7.73], [-0.0, 5.48, 7.49], [-0.0, 4.35, 8.96], [-1.54, 3.29, 9.0], [-1.54, 2.17, 10.57], [-0.0, 5.43, 10.54], [-0.0, 4.35, 12.08], [-1.54, 3.27, 12.09], [-1.54, 2.18, 13.62], [0.0, 5.44, 13.62], [0.0, 4.35, 15.16], [-1.54, 3.26, 15.16], [-1.54, 2.18, 16.7], [0.0, 5.44, 16.7], [0.0, 4.35, 18.24], [-1.54, 3.26, 18.24], [-1.54, 2.18, 19.77], [0.0, 5.44, 19.76], [0.0, 4.35, 21.3], [-1.53, 3.27, 21.3], [-1.52, 2.16, 22.81], [-0.01, 5.47, 22.79], [-0.04, 4.42, 24.34], [-1.48, 3.2, 24.35], [-4.67, 3.77, 47.83], [-0.69, 6.06, 48.54], [2.36, 3.96, 48.42], [-1.52, 1.65, 47.79], [1.72, 3.05, 46.33], [-3.65, 5.16, 46.19], [-0.59, 3.01, 46.16], [-1.27, 5.22, 46.28], [-1.35, 1.94, 44.21], [2.48, 4.05, 44.22], [-0.59, 6.25, 44.24], [-4.37, 4.11, 44.15], [-1.33, 5.24, 42.24], [-0.59, 2.99, 42.2], [-3.64, 5.19, 42.2], [1.77, 3.03, 42.15], [-4.4, 4.15, 40.24], [-0.58, 6.25, 40.19], [2.52, 4.09, 40.19], [-1.29, 1.94, 40.15], [1.76, 3.05, 38.23], [-3.65, 5.16, 38.18], [-0.55, 3.0, 38.18], [-1.29, 5.19, 38.14], [-1.3, 1.96, 36.22], [2.51, 4.06, 36.17], [-0.54, 6.26, 36.18], [-4.35, 4.1, 36.13], [-1.3, 5.22, 34.21], [-0.56, 2.97, 34.16], [-3.61, 5.16, 34.17], [1.81, 3.01, 34.12], [-4.37, 4.13, 32.2], [-0.55, 6.23, 32.15], [2.55, 4.07, 32.16], [-1.26, 1.91, 32.11], [1.82, 3.08, 30.18], [-3.67, 5.16, 30.17], [-0.49, 2.99, 30.14], [-1.31, 5.16, 30.1], [-1.32, 1.87, 28.26], [2.5, 3.97, 28.03], [-0.51, 6.25, 28.18], [-4.3, 4.06, 28.15], [-1.06, 6.02, 25.89], [-0.87, 1.95, 25.83], [-3.21, 5.21, 26.4], [1.48, 2.62, 26.15]], "largest_force_eV_per_A": 0.035}, "notes_on_the_results": {"warnings": ["Alone, the slab of SiC has states deep in its gap, as a face that isn't fully reconstructed does. Its bare levels, the dipole and the work may therefore be far from a real surface's, and so may the line-up where the crystals hardly bond."]}, "run_times": ["structure search with the learned potential PET-MAD and D3 (120 atoms): 323 s on 16 vCPUs (AMD EPYC).", "r²SCAN+rVV10 potentials and edges of a bulk crystal in our DFT code, 2 runs (2 to 4 atoms): 6 to 7 s each on 16 vCPUs (Intel Xeon).", "HSE06 band edges of a bulk crystal in our DFT code, 2 runs (2 to 4 atoms): 6 to 8 s each on 16 vCPUs (AMD EPYC, Intel Xeon).", "r²SCAN+rVV10 relaxation of a slab in our DFT code, 3 runs (48 to 120 atoms): 46 to 199 s each on 16 vCPUs (AMD EPYC, Intel Xeon).", "r²SCAN+rVV10 single point of a slab in our DFT code, 3 runs (48 to 120 atoms): 28 to 154 s each on 16 vCPUs (AMD EPYC)."]}